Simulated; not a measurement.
{"material": "I4/mcm CuAl₂(101) on I-42m Cu₂CdSnTe₄(103)", "family": "metals on semiconductors and insulators", "design": {"substrate": "Cu2CdSnTe4", "film": "CuAl2", "fit": 1}, "method": "One abrupt interface between two stoichiometric slabs in vacuum, at 0 K, with the film strained to the substrate. Indices are on the axes of each space group's standard setting. Each crystal was relaxed beforehand in r²SCAN+rVV10 in VASP. The learned potential PET-MAD ranked its faces and endings, and with D3 chose the arrangement, and but for magnetic metals and some other magnets set the film's thinning and inner displacements and each slab's far face, which DFT holds as they are. r²SCAN+rVV10 in our DFT code (PAW, 480 eV, dipole correction) relaxed up to 6 Å on each side of the interface, and the same atoms of each slab alone, for up to three pairs of endings. The values are those of the pair with the highest work of separation less the cost of its two cuts, which is the potential's less what the bare slabs gain in DFT. Band edges are those of the unstrained bulk crystals in HSE06, plus any spin–orbit shift from r²SCAN in VASP, lined up by the atoms' potentials in each slab's middle, and followed to the interface along any field there.", "check_against_measurements": {"summary": "The barriers were compared with published measurements on 249 pairs, whatever face was measured and with a pair's two barriers related by its measured gap, and were 0.45 eV off for electrons and 0.53 for holes (root mean square), with the largest misses on wide gaps. Their differences between two substrates under one metal beat predicting none, though for electrons only narrowly without the gaps of over 5 eV, but those between two metals on one substrate didn't: they were 0.44 eV off against 0.38, though 70% of those measured at 0.2 eV or more had the right sign. The works were compared with those of 62 pairs, mostly from liquid drops on ceramics or glass and then raised by 28% (the median by which the solid metals' calculated surface energies exceed their liquids' measured surface tensions), and were 0.76 J/m² too high on average, most of all on nitrides, SiC and diamond, and their differences were worse than predicting none (1.04 against 0.54 J/m²). The dipole is unchecked. Where two metals' barriers were calculated to differ by 0.65 eV or more, the measured difference was typically a third of that, so a ranking of metals is the calculation's, and may not hold in real contacts. The 25 electron barriers that were calculated at 0.6 eV or less, with 1.5 eV or more for holes, were 0.5 eV too low on average. About a fifth of the library was added after this comparison: most of its magnets, ordered alloys and semimetals, every crystal of over 24 atoms, and those with Pr, Nd or a noble gas. Eleven electron barriers with those metals, seven of them Cr's, were then 0.77 eV off, or 0.43 without Cr on BN, which was 2.2 eV too low. Three more were stopped unfinished.", "properties": {"electron barrier": {"bar": "missed, with an error in a change of substrate of 0.63 eV, against a bar of 0.40 and 1.31 for predicting no change", "least_change_taken_as_resolved": "0.65 eV"}, "hole barrier": {"bar": "missed, with an error in a change of substrate of 0.80 eV, against a bar of 0.40 and 1.71 for predicting no change", "least_change_taken_as_resolved": "0.8 eV"}}, "failed": {"a barrier's change between two metals on one substrate": "an error of 0.44 eV, against a bar of 0.40 and 0.38 for predicting no change", "work of separation": "an error in a change of 1.04 J/m², against a bar of 0.45 and 0.54 for predicting no change"}}, "known_limit": "Against measurements of liquid metals on crystals with a gap, this method's works of separation did worse than predicting no change. They are those of ideal, clean faces, and can be many times the measured ones, above all on diamond, SiC and nitrides. Our DFT code often warns that a k-mesh, which is shifted off Γ, lacks the crystal's symmetry. For 107 bulk crystals with that warning, the HSE06 gaps were within 0.1 eV of VASP's. Its effect on the slabs is untested.", "warnings": ["Spin–orbit coupling may close or invert Cu₂CdSnTe₄'s gap, which these edges don't allow for, so they may be out by a few tenths of an eV.", "Nothing tests how far the two crystals would react in time, or whether this interface could be grown. Other faces, endings or oxygen contents can give very different values."], "substrate": {"formula": "Cu2CdSnTe4", "space_group": "I-42m", "lattice_lengths_A": [6.214, 6.214, 12.35], "face": "(103)", "cells_in_the_ending": 1, "outer_planes_before_relaxing": "Te, Sn at 0.6 Å, CuTe at 1.3 Å, Te at 1.7 Å", "on_the_relaxed_bare_face": "each element's outermost atom lies at a depth of 0.0 Å for Te, 1.2 Å for Sn, 2.1 Å for Cu and 2.2 Å for Cd", "hse06_gap_eV": 0.51, "r2scan_rvv10_gap_without_spin_orbit_coupling_eV": 0.17, "spin_orbit_coupling_included": true, "bare_ionisation_energy_eV": 5.02, "bare_electron_affinity_eV": 4.51}, "film": {"formula": "CuAl2", "space_group": "I4/mcm", "lattice_lengths_A": [5.99, 5.99, 4.791], "face": "(101)", "cells_in_the_ending": 1, "outer_planes_before_relaxing": "Al, Cu at 0.3 Å, Al at 0.7 Å, Al at 1.9 Å", "on_the_relaxed_bare_face": "each element's outermost atom lies at a depth of 0.0 Å for Al and 0.3 Å for Cu", "note": "The lattice lengths are the unstrained crystal's, and the bare levels the strained film's.", "bare_work_function_eV": 4.68}, "fit": "3 cells of CuAl₂(101) on 1 of Cu₂CdSnTe₄(103), with [010] along [010], in 69.5 Å² and 119 atoms; the film is strained by +3.7% and −2.8% in the plane and +0.2% along its normal", "values": {"electron_barrier_eV": 0.22, "hole_barrier_eV": 0.29, "work_of_separation_J_per_m2": 1.24, "shortest_distance_across_A": 2.5, "interface_dipole_eV": -0.05}, "standard_errors": {}, "definitions": {"electron_barrier_eV": "The substrate's conduction edge less the Fermi level.", "hole_barrier_eV": "The Fermi level less the substrate's valence edge.", "work_of_separation_J_per_m2": "The energy to part the interface into two relaxed slabs, with the film still strained.", "shortest_distance_across_A": "The shortest distance between an atom of the substrate and one of the film.", "interface_dipole_eV": "How far joining raises the film's levels against the substrate's, from where a common vacuum level puts them."}, "search": ["the learned potential PET-MAD, with D3's dispersion, relaxed 64 placings of 2 pairs of endings, and has a work of separation of 1.27 J/m² for this one", "Cu₂CdSnTe₄ ends, before relaxing and in one cell of its face, in Te, Sn at 0.6 Å, CuTe at 1.3 Å, Te at 1.7 Å", "CuAl₂ ends, before relaxing and in one cell of its face, in Al, Cu at 0.3 Å, Al at 0.7 Å, Al at 1.9 Å"], "other_endings": ["in the same DFT with Cu₂CdSnTe₄ ending in CuTe, Cd at 0.9 Å, CuTe at 1.6 Å, Te at 2.0 Å, which ranks 0.09 J/m² behind: electron barrier 0.04 eV, hole barrier 0.47 eV, dipole +0.22 eV and work of separation 1.15 J/m², with a bare ionisation energy of 4.92 eV for Cu₂CdSnTe₄ and Cu–Cu nearest across (its joined cell's furthest atom, of Te, moved 0.68 Å; less sure, for charge in r²SCAN's own bands and a rearranged bare slab)"], "bonding": "shortest distance across 2.50 Å (Cu–Sn, the film's atom first); contacts within 1.17 times their covalent radii and 0.7 Å of both atoms' shortest: Cu–Sn 1.4 per nm² at 2.50 Å, Al–Cu 2.9 per nm² at 2.50–2.64 Å, Cu–Cu 1.4 per nm² at 2.52 Å, Cu–Te 2.9 per nm² at 2.57–2.81 Å, Al–Te 4.3 per nm² at 2.64–2.84 Å", "structure": {"cell_A": [[6.214, 0.0, 0.0], [-3.107, 11.181, 0.0], [0.0, 0.0, 50.4]], "symbols": "Cu Te Cd Te Cu Te Sn Te Cu Te Cd Te Cu Te Sn Te Cu Te Cd Te Cu Te Sn Te Cu Te Cd Te Cu Te Sn Te Cu Te Cd Te Cu Te Sn Te Cu Te Cd Te Cu Te Sn Te Cu Te Cd Te Cu Te Sn Te Al Cu Al Al Cu Al Al Cu Al Al Cu Al Al Cu Al Al Cu Al Al Cu Al Al Cu Al Al Cu Al Al Cu Al Al Cu Al Al Cu Al Al Cu Al Al Cu Al Al Cu Al Al Cu Al Al Cu Al Al Cu Al Al Cu Al Al Cu Al Al Cu Al", "substrate_atoms": 56, "positions_from_the_learned_potential_A": [[3.16, 0.99, 7.97], [1.7, 10.61, 7.09], [0.62, 8.28, 8.33], [2.06, 6.03, 7.74], [0.4, 4.83, 9.09], [1.32, 2.35, 8.82], [-3.02, 11.08, 9.4], [-1.6, 8.73, 10.0], [2.87, 6.76, 10.05], [4.58, 4.82, 10.54], [3.11, 2.44, 11.04], [4.67, 0.18, 11.68], [-0.01, 9.33, 11.93], [1.54, 7.31, 12.19], [-0.0, 5.05, 12.8], [1.54, 2.8, 13.41], [0.0, 0.76, 13.66], [-1.54, 9.92, 13.92], [3.11, 7.64, 14.52], [4.67, 5.37, 15.11], [3.11, 3.35, 15.37], [4.65, 1.3, 15.62], [0.0, 10.23, 16.23], [1.54, 7.98, 16.84], [0.0, 5.94, 17.09], [1.57, 3.92, 17.35], [0.0, 1.64, 17.95], [-1.54, 10.55, 18.55], [3.11, 8.53, 18.81], [-1.57, 6.48, 19.05], [3.11, 4.23, 19.66], [4.65, 1.98, 20.28], [-0.0, 11.12, 20.52], [1.57, 9.1, 20.78], [-0.0, 6.82, 21.38], [1.57, 4.55, 21.98], [-0.0, 2.53, 22.24], [1.54, 0.48, 22.49], [3.11, 9.41, 23.1], [-1.57, 7.16, 23.71], [3.11, 5.12, 23.95], [4.67, 3.09, 24.22], [3.11, 0.82, 24.81], [1.53, 9.75, 25.39], [0.08, 7.66, 25.61], [1.53, 5.58, 25.85], [-0.13, 3.43, 26.69], [1.56, 1.2, 27.28], [3.09, 10.39, 27.31], [-1.61, 8.33, 27.41], [3.31, 5.95, 28.01], [4.24, 3.51, 29.15], [2.71, 1.4, 29.68], [1.65, 10.78, 29.46], [-0.42, 8.83, 29.88], [1.04, 6.31, 29.7], [5.64, 0.85, 43.31], [-1.96, 10.36, 43.08], [2.2, 1.47, 42.7], [0.09, 2.82, 41.53], [-1.96, 8.79, 41.18], [-3.01, 11.05, 40.79], [2.16, 1.24, 39.67], [1.13, 3.54, 39.3], [-0.96, 9.56, 38.97], [-3.0, 10.91, 37.8], [1.11, 2.03, 37.45], [3.2, 0.61, 37.1], [-0.95, 9.44, 35.94], [1.1, 0.54, 35.58], [2.18, 2.78, 35.22], [3.19, 0.44, 33.99], [-2.0, 10.23, 33.74], [0.08, 1.38, 33.31], [2.08, 2.74, 31.86], [-1.89, 8.7, 31.91], [1.75, 0.06, 31.55], [2.53, 4.58, 43.31], [4.25, 2.91, 43.08], [-0.91, 5.2, 42.7], [3.2, 6.55, 41.53], [4.25, 1.33, 41.18], [3.2, 3.6, 40.79], [-0.95, 4.97, 39.67], [-1.98, 7.27, 39.3], [5.26, 2.11, 38.97], [3.21, 3.45, 37.8], [4.21, 5.76, 37.45], [0.1, 4.34, 37.1], [5.24, 1.96, 35.9], [4.22, 4.24, 35.55], [-0.9, 6.53, 35.3], [0.14, 4.17, 34.16], [4.17, 2.7, 33.63], [3.07, 4.93, 33.35], [-1.06, 6.43, 32.49], [4.15, 1.14, 31.73], [5.18, 3.7, 31.64], [-0.57, 8.31, 43.31], [1.15, 6.63, 43.08], [2.2, 8.93, 42.7], [0.09, 10.28, 41.53], [1.14, 5.06, 41.18], [0.1, 7.32, 40.79], [2.16, 8.7, 39.67], [1.13, 11.0, 39.3], [2.15, 5.84, 38.97], [0.11, 7.18, 37.8], [1.11, 9.49, 37.45], [3.2, 8.06, 37.1], [2.15, 5.67, 35.96], [1.14, 8.01, 35.61], [2.1, 10.33, 35.24], [3.3, 7.96, 34.26], [1.15, 6.51, 33.78], [0.2, 8.83, 33.37], [2.23, 10.09, 32.15], [0.99, 4.98, 31.91], [2.39, 7.27, 31.77]], "relaxed_positions_A": [[3.16, 0.99, 7.97], [1.7, 10.61, 7.09], [0.62, 8.28, 8.33], [2.06, 6.03, 7.74], [0.4, 4.83, 9.09], [1.32, 2.35, 8.82], [-3.02, 11.08, 9.4], [-1.6, 8.73, 10.0], [2.87, 6.76, 10.05], [4.58, 4.82, 10.54], [3.11, 2.44, 11.04], [4.67, 0.18, 11.68], [-0.01, 9.33, 11.93], [1.54, 7.31, 12.19], [0.0, 5.05, 12.8], [1.54, 2.8, 13.41], [0.0, 0.76, 13.66], [-1.54, 9.92, 13.92], [3.11, 7.64, 14.52], [4.67, 5.37, 15.11], [3.11, 3.35, 15.37], [4.65, 1.3, 15.62], [0.0, 10.23, 16.23], [1.54, 7.98, 16.84], [0.0, 5.94, 17.09], [1.57, 3.92, 17.35], [0.0, 1.64, 17.95], [-1.54, 10.55, 18.55], [3.11, 8.53, 18.81], [-1.57, 6.48, 19.05], [3.11, 4.23, 19.66], [4.65, 1.98, 20.28], [0.0, 11.12, 20.52], [1.57, 9.1, 20.78], [0.0, 6.82, 21.38], [1.57, 4.55, 21.98], [0.0, 2.53, 22.24], [1.54, 0.48, 22.49], [3.11, 9.41, 23.1], [-1.57, 7.16, 23.71], [3.11, 5.12, 23.95], [4.67, 3.09, 24.22], [3.11, 0.82, 24.81], [1.53, 9.76, 25.39], [0.07, 7.68, 25.6], [1.53, 5.61, 25.84], [-0.13, 3.44, 26.69], [1.58, 1.21, 27.28], [3.1, 10.41, 27.29], [-1.6, 8.34, 27.44], [3.34, 5.93, 27.98], [4.24, 3.51, 29.17], [2.69, 1.44, 29.7], [1.64, 10.8, 29.46], [-0.41, 8.84, 29.9], [1.07, 6.34, 29.7], [5.65, 0.75, 43.35], [-1.95, 10.26, 43.12], [2.2, 1.38, 42.75], [0.1, 2.72, 41.58], [-1.96, 8.69, 41.22], [-3.0, 10.95, 40.84], [2.17, 1.14, 39.72], [1.14, 3.44, 39.35], [-0.95, 9.46, 39.01], [-2.99, 10.81, 37.85], [1.11, 1.93, 37.5], [3.21, 0.51, 37.15], [-0.95, 9.39, 35.97], [1.1, 0.5, 35.62], [2.14, 2.75, 35.23], [3.2, 0.43, 34.01], [-1.99, 10.22, 33.77], [0.08, 1.39, 33.36], [2.07, 2.77, 31.89], [-1.88, 8.72, 31.92], [1.75, 0.11, 31.59], [2.54, 4.48, 43.35], [4.26, 2.81, 43.12], [-0.9, 5.1, 42.75], [3.21, 6.45, 41.58], [4.26, 1.24, 41.22], [3.21, 3.5, 40.84], [-0.94, 4.87, 39.72], [-1.97, 7.17, 39.35], [5.26, 2.01, 39.01], [3.22, 3.35, 37.85], [4.22, 5.66, 37.5], [0.1, 4.24, 37.15], [5.2, 1.9, 35.93], [4.22, 4.19, 35.57], [-0.92, 6.48, 35.33], [0.14, 4.16, 34.14], [4.16, 2.69, 33.64], [3.09, 4.94, 33.36], [-1.06, 6.45, 32.5], [4.14, 1.14, 31.75], [5.17, 3.7, 31.66], [-0.57, 8.21, 43.35], [1.15, 6.53, 43.12], [2.2, 8.83, 42.75], [0.1, 10.18, 41.58], [1.15, 4.96, 41.22], [0.1, 7.22, 40.84], [2.17, 8.6, 39.72], [1.14, 10.9, 39.35], [2.16, 5.74, 39.01], [0.11, 7.08, 37.85], [1.11, 9.39, 37.5], [3.21, 7.97, 37.15], [2.12, 5.59, 35.98], [1.15, 7.94, 35.64], [2.08, 10.28, 35.26], [3.31, 7.94, 34.27], [1.15, 6.49, 33.79], [0.22, 8.82, 33.39], [2.23, 10.09, 32.15], [1.0, 5.01, 31.89], [2.4, 7.27, 31.78]], "largest_force_eV_per_A": 0.009}, "run_times": ["structure search with the learned potential PET-MAD and D3 (119 atoms): 359 s on 16 vCPUs (AMD EPYC).", "r²SCAN+rVV10 potentials and edges of a bulk crystal in our DFT code (8 atoms): 8 s on 16 vCPUs (AMD EPYC).", "HSE06 band edges of a bulk crystal in our DFT code (8 atoms): 22 s on 16 vCPUs (Intel Xeon).", "r²SCAN+rVV10 relaxation of a slab in our DFT code, 5 runs (56 to 119 atoms): 88 to 498 s each on 16 vCPUs (AMD EPYC).", "r²SCAN+rVV10 single point of a slab in our DFT code, 5 runs (56 to 119 atoms): 60 to 303 s each on 16 vCPUs (AMD EPYC, Intel Xeon)."]}